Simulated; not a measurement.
{"material": "I4/mmm VNi₃(101) on R-3m KSmS₂(10-14)", "family": "metals on semiconductors and insulators", "design": {"substrate": "KSmS2", "film": "VNi3", "fit": 1}, "method": "One abrupt interface between two stoichiometric slabs in vacuum, at 0 K, with the film strained to the substrate. Indices are on the axes of each space group's standard setting. Each crystal was relaxed beforehand in r²SCAN+rVV10 in VASP. The learned potential PET-MAD ranked its faces and endings, and with D3 chose the arrangement, and but for magnetic metals and some other magnets set the film's thinning and inner displacements and each slab's far face, which DFT holds as they are. r²SCAN+rVV10 in our DFT code (PAW, 480 eV, dipole correction) relaxed up to 6 Å on each side of the interface, and the same atoms of each slab alone, for up to three pairs of endings. The values are those of the pair with the highest work of separation less the cost of its two cuts, which is the potential's less what the bare slabs gain in DFT. Band edges are those of the unstrained bulk crystals in HSE06, plus any spin–orbit shift from r²SCAN in VASP, lined up by the atoms' potentials in each slab's middle, and followed to the interface along any field there.", "check_against_measurements": {"summary": "The barriers were compared with published measurements on 249 pairs, whatever face was measured and with a pair's two barriers related by its measured gap, and were 0.45 eV off for electrons and 0.53 for holes (root mean square), with the largest misses on wide gaps. Their differences between two substrates under one metal beat predicting none, though for electrons only narrowly without the gaps of over 5 eV, but those between two metals on one substrate didn't: they were 0.44 eV off against 0.38, though 70% of those measured at 0.2 eV or more had the right sign. The works were compared with those of 62 pairs, mostly from liquid drops on ceramics or glass and then raised by 28% (the median by which the solid metals' calculated surface energies exceed their liquids' measured surface tensions), and were 0.76 J/m² too high on average, most of all on nitrides, SiC and diamond, and their differences were worse than predicting none (1.04 against 0.54 J/m²). The dipole is unchecked. Where two metals' barriers were calculated to differ by 0.65 eV or more, the measured difference was typically a third of that, so a ranking of metals is the calculation's, and may not hold in real contacts. The 25 electron barriers that were calculated at 0.6 eV or less, with 1.5 eV or more for holes, were 0.5 eV too low on average. About a fifth of the library was added after this comparison: most of its magnets, ordered alloys and semimetals, every crystal of over 24 atoms, and those with Pr, Nd or a noble gas. Eleven electron barriers with those metals, seven of them Cr's, were then 0.77 eV off, or 0.43 without Cr on BN, which was 2.2 eV too low. Three more were stopped unfinished.", "properties": {"electron barrier": {"bar": "missed, with an error in a change of substrate of 0.63 eV, against a bar of 0.40 and 1.31 for predicting no change", "least_change_taken_as_resolved": "0.65 eV"}, "hole barrier": {"bar": "missed, with an error in a change of substrate of 0.80 eV, against a bar of 0.40 and 1.71 for predicting no change", "least_change_taken_as_resolved": "0.8 eV"}}, "failed": {"a barrier's change between two metals on one substrate": "an error of 0.44 eV, against a bar of 0.40 and 0.38 for predicting no change", "work of separation": "an error in a change of 1.04 J/m², against a bar of 0.45 and 0.54 for predicting no change"}}, "known_limit": "Against measurements of liquid metals on crystals with a gap, this method's works of separation did worse than predicting no change. They are those of ideal, clean faces, and can be many times the measured ones, above all on diamond, SiC and nitrides. Where our DFT code holds a lanthanide's 4f shell in the core, it uses pslibrary's PAW files with an added f projector. That projector was set by agreement with VASP, so a repeat in VASP isn't wholly independent.", "warnings": ["The 4f electrons of Sm are held in the core, as for a trivalent atom, by pslibrary's PAW files with an added f projector that was set by agreement with VASP.", "Nothing tests whether the two crystals would react, or whether this interface could be grown. Other faces, endings or oxygen contents can give very different values."], "substrate": {"formula": "KSmS2", "space_group": "R-3m", "lattice_lengths_A": [4.114, 4.114, 21.859], "face": "(10-14)", "cells_in_the_ending": 1, "outer_planes_before_relaxing": "KSmS, S at 0.3 Å, KSmS at 3.1 Å", "hse06_gap_eV": 3.09, "r2scan_rvv10_gap_without_spin_orbit_coupling_eV": 2.55, "spin_orbit_coupling_included": true, "bare_ionisation_energy_eV": 5.37, "bare_electron_affinity_eV": 2.28}, "film": {"formula": "VNi3", "space_group": "I4/mmm", "lattice_lengths_A": [3.484, 3.484, 7.109], "face": "(101)", "cells_in_the_ending": 1, "outer_planes_before_relaxing": "Ni, Ni at 0.8 Å, V at 1.6 Å, Ni at 2.3 Å", "note": "The lattice lengths are the unstrained crystal's, and the bare levels the strained film's.", "bare_work_function_eV": 4.65}, "fit": "5 cells of VNi₃(101) on 2 of KSmS₂(10-14), with [10-1] along [1-210], in 71.6 Å² and 136 atoms; the film is strained by +3.9% and −0.1% in the plane and −1.1% along its normal", "values": {"electron_barrier_eV": 0.89, "hole_barrier_eV": 2.2, "work_of_separation_J_per_m2": 1.82, "shortest_distance_across_A": 2.16, "interface_dipole_eV": 1.47}, "standard_errors": {"work_of_separation_J_per_m2": 0.06, "electron_barrier_eV": 0.29, "hole_barrier_eV": 0.29, "interface_dipole_eV": 0.35, "shortest_distance_across_A": 0.07}, "definitions": {"electron_barrier_eV": "The substrate's conduction edge less the Fermi level.", "hole_barrier_eV": "The Fermi level less the substrate's valence edge.", "work_of_separation_J_per_m2": "The energy to part the interface into two relaxed slabs, with the film still strained.", "shortest_distance_across_A": "The shortest distance between an atom of the substrate and one of the film.", "interface_dipole_eV": "How far joining raises the film's levels against the substrate's, from where a common vacuum level puts them.", "standard_errors": "Rough allowances for tied endings, a field in a slab, charge in r²SCAN's bands or a semimetal's gap on the k-mesh. They aren't statistical, and leave out the method's own error."}, "search": ["the learned potential PET-MAD, with D3's dispersion, relaxed 30 placings of 3 pairs of endings, and has a work of separation of 1.86 J/m² for this one", "KSmS₂ ends, before relaxing and in one cell of its face, in KSmS, S at 0.3 Å, KSmS at 3.1 Å", "VNi₃ ends, before relaxing and in one cell of its face, in Ni, Ni at 0.8 Å, V at 1.6 Å, Ni at 2.3 Å", "the potential has no spin, and was given Y in place of Sm"], "other_endings": ["in the same DFT with VNi₃ ending in Ni, V at 0.8 Å, Ni at 1.6 Å, Ni at 2.3 Å, which ranks 0.01 J/m² behind: electron barrier 0.32 eV, hole barrier 2.77 eV, dipole +2.10 eV and work of separation 1.81 J/m² (its joined cell's furthest atom, of S, moved 0.59 Å)", "in the same DFT with VNi₃ ending in V, Ni at 0.8 Å, Ni at 1.6 Å, Ni at 2.3 Å, which ranks 0.21 J/m² behind: electron barrier 0.63 eV, hole barrier 2.47 eV, dipole +0.77 eV and work of separation 1.70 J/m² (its joined cell's furthest atom, of V, moved 0.35 Å)", "another pair of endings ties with the first, in this ranking or in the potential's alone, so its values could have come first"], "bonding": "shortest distance across 2.16 Å (Ni–S, the film's atom first); contacts within 1.17 times their covalent radii and 0.7 Å of both atoms' shortest: Ni–S 9.8 per nm² at 2.16–2.53 Å, V–S 1.4 per nm² at 2.76 Å, Ni–Sm 7.0 per nm² at 2.77–3.10 Å, Ni–K 2.8 per nm² at 3.09–3.13 Å, V–Sm 1.4 per nm² at 3.39 Å, V–K 1.4 per nm² at 3.77 Å", "structure": {"cell_A": [[-8.229, 0.0, 0.0], [-4.114, -8.698, 0.0], [0.0, 0.0, 44.8]], "symbols": "S K Sm S S K Sm S S K Sm S S K Sm S S K Sm S S K Sm S S K Sm S S K Sm S S K Sm S S K Sm S S K Sm S S K Sm S S K Sm S S K Sm S Ni V Ni Ni Ni V Ni Ni Ni V Ni Ni Ni V Ni Ni Ni V Ni Ni Ni V Ni Ni Ni V Ni Ni Ni V Ni Ni Ni V Ni Ni Ni V Ni Ni Ni V Ni Ni Ni V Ni Ni Ni V Ni Ni Ni V Ni Ni Ni V Ni Ni Ni V Ni Ni Ni V Ni Ni Ni V Ni Ni Ni V Ni Ni Ni V Ni Ni", "substrate_atoms": 56, "positions_from_the_learned_potential_A": [[-6.17, -0.37, 6.83], [-8.22, -2.9, 6.85], [-8.23, -7.34, 7.2], [-6.17, -5.42, 7.17], [-4.11, -7.21, 9.83], [-6.17, -1.01, 9.9], [-6.17, -5.31, 9.91], [-8.23, -3.46, 10.09], [-6.17, -5.36, 12.68], [-8.23, -7.78, 12.84], [-8.23, -3.44, 12.84], [-6.17, -1.51, 13.01], [-4.11, -3.41, 15.66], [-6.17, -5.84, 15.83], [-6.17, -1.49, 15.83], [-8.23, -8.27, 15.99], [-6.17, -1.46, 18.65], [-8.23, -3.89, 18.81], [-8.23, -8.24, 18.81], [-6.17, -6.32, 18.98], [-4.11, -8.23, 21.53], [-6.17, -2.06, 21.6], [-6.17, -6.34, 21.7], [-8.27, -4.51, 21.92], [-6.21, -6.46, 24.38], [-4.12, -0.22, 24.51], [-4.27, -4.54, 24.81], [-6.17, -2.6, 24.47], [-2.06, -0.37, 6.83], [-4.11, -2.9, 6.85], [-4.11, -7.34, 7.2], [-10.29, -5.42, 7.17], [-8.23, -7.21, 9.83], [-2.06, -1.01, 9.9], [-10.29, -5.31, 9.91], [-4.12, -3.46, 10.09], [-10.29, -5.36, 12.68], [-4.11, -7.78, 12.84], [-4.11, -3.44, 12.84], [-2.06, -1.51, 13.01], [-8.23, -3.41, 15.66], [-10.29, -5.84, 15.83], [-2.06, -1.49, 15.83], [-4.11, -8.27, 15.99], [-2.06, -1.46, 18.65], [-4.11, -3.89, 18.81], [-4.11, -8.24, 18.81], [-10.29, -6.32, 18.98], [-8.23, -8.23, 21.53], [-2.07, -2.04, 21.81], [-10.29, -6.35, 21.74], [-4.08, -4.53, 21.99], [-10.26, -6.35, 24.76], [-8.19, -0.11, 24.52], [-8.09, -4.49, 24.7], [-2.17, -2.7, 25.3], [-2.22, -2.75, 37.97], [-0.66, -1.01, 37.24], [-7.23, -2.75, 36.57], [-1.41, -2.74, 35.76], [-8.0, -1.01, 35.0], [-2.22, -1.01, 34.2], [-8.76, -2.75, 33.45], [-7.08, -1.01, 32.7], [-1.31, -1.01, 31.93], [-7.85, -2.74, 31.17], [-2.05, -2.75, 30.37], [-8.63, -1.02, 29.64], [-6.96, -2.74, 28.86], [-9.38, -2.8, 27.97], [-7.72, -0.96, 27.44], [-1.93, -0.99, 26.7], [-6.34, -1.01, 37.97], [-8.88, -7.96, 37.24], [-3.12, -1.01, 36.57], [-5.53, -1.0, 35.76], [-8.0, -7.97, 35.0], [-10.45, -7.96, 34.2], [-4.65, -1.01, 33.45], [-7.08, -7.96, 32.7], [-9.53, -7.96, 31.93], [-3.74, -1.02, 31.16], [-6.17, -1.01, 30.37], [-8.62, -7.98, 29.67], [-2.86, -1.03, 28.89], [-5.29, -0.98, 28.01], [-7.74, -7.98, 27.45], [-10.2, -7.73, 26.61], [-6.34, -7.97, 37.97], [-4.77, -6.22, 37.24], [-11.35, -7.96, 36.57], [-5.53, -7.96, 35.76], [-3.88, -6.23, 35.0], [-6.33, -6.23, 34.2], [-4.65, -7.96, 33.45], [-2.97, -6.22, 32.7], [-5.42, -6.22, 31.93], [-11.97, -7.98, 31.15], [-6.17, -7.97, 30.39], [-4.49, -6.21, 29.66], [-11.06, -7.94, 28.88], [-5.27, -7.93, 28.08], [-3.72, -6.17, 27.38], [-6.13, -6.26, 26.57], [-10.45, -6.23, 37.97], [-8.88, -4.49, 37.24], [-7.23, -6.23, 36.57], [-9.64, -6.22, 35.76], [-8.0, -4.49, 35.0], [-2.22, -4.49, 34.2], [-8.76, -6.23, 33.45], [-7.08, -4.48, 32.7], [-9.53, -4.49, 31.93], [-7.85, -6.22, 31.16], [-10.28, -6.22, 30.39], [-8.62, -4.47, 29.67], [-6.93, -6.23, 28.89], [-9.35, -6.23, 28.11], [-7.75, -4.51, 27.44], [-10.16, -4.65, 26.55], [-6.34, -4.49, 37.97], [-4.77, -2.75, 37.24], [-3.12, -4.49, 36.57], [-5.53, -4.48, 35.76], [-3.88, -2.75, 35.0], [-6.33, -2.75, 34.2], [-4.65, -4.49, 33.45], [-2.97, -2.75, 32.7], [-5.42, -2.75, 31.93], [-3.74, -4.47, 31.15], [-6.16, -4.47, 30.39], [-4.5, -2.74, 29.58], [-2.83, -4.48, 28.86], [-5.31, -4.5, 28.05], [-3.64, -2.79, 27.27], [-6.13, -2.74, 26.62]], "relaxed_positions_A": [[-6.17, -0.37, 6.83], [-8.22, -2.9, 6.85], [-8.23, -7.34, 7.2], [-6.17, -5.42, 7.17], [-4.11, -7.21, 9.83], [-6.17, -1.01, 9.9], [-6.17, -5.31, 9.91], [-8.23, -3.46, 10.09], [-6.17, -5.36, 12.68], [-8.23, -7.78, 12.84], [-8.23, -3.44, 12.84], [-6.17, -1.51, 13.01], [-4.11, -3.41, 15.66], [-6.17, -5.84, 15.83], [-6.17, -1.49, 15.83], [-8.23, -8.27, 15.99], [-6.17, -1.46, 18.65], [-8.23, -3.89, 18.81], [-8.23, -8.24, 18.81], [-6.17, -6.32, 18.98], [-4.11, -8.27, 21.59], [-6.16, -2.04, 21.62], [-6.16, -6.32, 21.74], [-8.26, -4.43, 21.94], [-6.21, -6.5, 24.48], [-4.11, -0.21, 24.58], [-4.27, -4.54, 24.89], [-6.14, -2.51, 24.53], [-2.06, -0.37, 6.83], [-4.11, -2.9, 6.85], [-4.11, -7.34, 7.2], [-10.29, -5.42, 7.17], [-8.23, -7.21, 9.83], [-2.06, -1.01, 9.9], [-10.29, -5.31, 9.91], [-4.12, -3.46, 10.09], [-10.29, -5.36, 12.68], [-4.11, -7.78, 12.84], [-4.11, -3.44, 12.84], [-2.06, -1.51, 13.01], [-8.23, -3.41, 15.66], [-10.29, -5.84, 15.83], [-2.06, -1.49, 15.83], [-4.11, -8.27, 15.99], [-2.06, -1.46, 18.65], [-4.11, -3.89, 18.81], [-4.11, -8.24, 18.81], [-10.29, -6.32, 18.98], [-8.23, -8.26, 21.59], [-2.07, -2.01, 21.83], [-10.28, -6.34, 21.81], [-4.08, -4.46, 22.0], [-10.24, -6.38, 24.79], [-8.2, -0.1, 24.58], [-8.09, -4.45, 24.78], [-2.17, -2.67, 25.45], [-2.2, -2.73, 38.08], [-0.64, -0.98, 37.35], [-7.22, -2.72, 36.67], [-1.4, -2.72, 35.86], [-7.98, -0.98, 35.1], [-2.2, -0.98, 34.31], [-8.74, -2.72, 33.56], [-7.06, -0.98, 32.8], [-1.29, -0.98, 32.03], [-7.84, -2.72, 31.25], [-2.04, -2.73, 30.46], [-8.62, -0.99, 29.73], [-6.96, -2.72, 28.94], [-9.39, -2.77, 28.01], [-7.74, -0.93, 27.52], [-1.93, -0.92, 26.78], [-6.32, -0.99, 38.08], [-8.87, -7.94, 37.35], [-3.1, -0.98, 36.67], [-5.51, -0.98, 35.86], [-7.98, -7.94, 35.1], [-10.43, -7.94, 34.31], [-4.63, -0.98, 33.56], [-7.06, -7.94, 32.8], [-9.52, -7.94, 32.03], [-3.73, -1.0, 31.23], [-6.17, -0.99, 30.46], [-8.6, -7.97, 29.76], [-2.86, -1.01, 28.97], [-5.32, -0.96, 28.07], [-7.77, -7.95, 27.52], [-10.23, -7.66, 26.66], [-6.32, -7.94, 38.08], [-4.75, -6.2, 37.35], [-11.33, -7.94, 36.67], [-5.51, -7.94, 35.86], [-3.86, -6.2, 35.1], [-6.31, -6.2, 34.31], [-4.63, -7.94, 33.56], [-2.95, -6.2, 32.8], [-5.4, -6.2, 32.03], [-11.96, -7.96, 31.23], [-6.16, -7.95, 30.48], [-4.46, -6.18, 29.76], [-11.05, -7.91, 28.96], [-5.27, -7.9, 28.17], [-3.76, -6.17, 27.47], [-6.17, -6.27, 26.64], [-10.43, -6.2, 38.08], [-8.87, -4.46, 37.35], [-7.22, -6.2, 36.67], [-9.62, -6.2, 35.86], [-7.98, -4.46, 35.1], [-2.2, -4.46, 34.31], [-8.74, -6.2, 33.56], [-7.06, -4.46, 32.8], [-9.52, -4.46, 32.03], [-7.85, -6.2, 31.25], [-10.27, -6.2, 30.49], [-8.61, -4.44, 29.77], [-6.92, -6.21, 28.97], [-9.35, -6.22, 28.2], [-7.76, -4.49, 27.53], [-10.16, -4.66, 26.65], [-6.32, -4.47, 38.08], [-4.75, -2.72, 37.35], [-3.1, -4.46, 36.67], [-5.51, -4.46, 35.86], [-3.86, -2.72, 35.1], [-6.31, -2.72, 34.31], [-4.63, -4.46, 33.56], [-2.95, -2.72, 32.8], [-5.4, -2.72, 32.03], [-3.73, -4.44, 31.23], [-6.17, -4.45, 30.47], [-4.48, -2.72, 29.66], [-2.82, -4.46, 28.95], [-5.33, -4.48, 28.1], [-3.67, -2.77, 27.36], [-6.16, -2.7, 26.68]], "largest_force_eV_per_A": 0.041}, "run_times": ["structure search with the learned potential PET-MAD and D3 (136 atoms): 167 s on 16 vCPUs (Intel Xeon).", "r²SCAN+rVV10 potentials and edges of a bulk crystal in our DFT code (4 atoms): 5 s on 16 vCPUs (AMD EPYC).", "HSE06 band edges of a bulk crystal in our DFT code (4 atoms): 26 s on 16 vCPUs (Intel Xeon).", "r²SCAN+rVV10 relaxation of a slab in our DFT code, 7 runs (56 to 136 atoms): 46 to 340 s each on 16 vCPUs (AMD EPYC, Intel Xeon).", "r²SCAN+rVV10 single point of a slab in our DFT code, 7 runs (56 to 136 atoms): 64 to 562 s each on 16 vCPUs (AMD EPYC, Intel Xeon)."]}